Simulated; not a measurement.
{"formula": "Ba2(CO3)F2", "space_group": "Pbcn", "property": "Bader charges", "method": {"name": "r²SCAN, with Bader's analysis of the density", "program": "our DFT code", "known_error": "In our tests on over 100 crystals, our DFT code's and VASP's mean charges of an element differed by 0.01 e in the median, and by about 0.3 e at most, in perchlorates, where our DFT code's match a calculation with all the electrons."}, "notes": ["A Bader charge is not an oxidation state: in a salt it's usually smaller, and in an alloy it also counts how the atoms share the space.", "Our own script averages the atoms' charges, and gives any maximum of the density on a bond between two like atoms of a non-metal or metalloid to those atoms.", "The remaining notes are on the crystal's structure and ground state.", "The gap in r²SCAN is typically 20 to 30% too narrow, by our tests."], "structure": {"cell": {"a": 8.36, "b": 8.653, "c": 7.101}, "sites": [["Ba", "8d", 0.1874, 0.1613, 0.0359], ["C", "4c", 0, 0.5152, 0.25], ["O", "4c", 0, 0.6652, 0.25], ["O", "8d", 0.1283, 0.4412, 0.2067], ["F", "8d", 0.1186, 0.1185, 0.4063]], "relaxed_in": "r²SCAN", "starting_structure": "a guess, made by putting other elements into another crystal's structure, and relaxing or resizing it with learned potentials"}, "values": {"mean_charges_e": {"Ba": 1.7, "C": 2.33, "O": -1.34, "F": -0.85}, "mean_basin_volumes_Å3": {"Ba": 23.8, "C": 3.3, "O": 15.5, "F": 15.4}}, "ground_state": {"method": "r²SCAN", "program": "our DFT code", "energy_above_hull_meV_per_atom": 9, "magnetic_order": "none"}, "run_times": {"this_property": ["Our DFT code, r²SCAN single point with Bader charges (32 atoms, 72 k-points): 16 s on 16 vCPUs (AMD EPYC)."]}}